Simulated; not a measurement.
{"property": "local vibrational modes of a defect", "host": "silicon", "formula": "Si", "defect": "Ga on a site of Si paired with an interstitial H", "symbol": "Ga_Si–H_i", "charge": "0", "space_group_of_the_host": "Fd-3m", "series": ["Local modes of an interstitial H paired with another defect, in silicon", "Local modes of Ga_Si–H_i in silicon, by charge", "Local modes of Ga_Si–H_i(0) across hosts"], "method": "Every value is calculated by DFT, and not measured, in the plane-wave PAW program VASP 6.6.1, and is in the meta-GGA r²SCAN unless it's under another method's name. The cell has 216 sites, on the lattice of r²SCAN in our DFT code, with one mean-value k-point, a cutoff of 500 eV and the PAW files Ga_d_GW, H_GW and Si. Each run began with a rough one in PBEsol. The form and spin that it starts from were the lowest at this charge in HSE06, in a search of many sites, shapes and spins in our DFT code, on an earlier build, in which this charge is stable for some Fermi levels. That leaves out states whose carrier spreads into the host's bands. Such a search misses a lower form in about 4% of cases. r²SCAN relaxed that start, and moved the light atom (H#1) by ±0.02 Å along three axes. The other force constants began as the perfect supercell's in r²SCAN, with guessed springs for new bonds. Those that a local mode needs were then calculated, by further moves along it, until at least 95% of it lay along calculated moves. That analysis is by our own code. To compare methods, r²SCAN, the screened hybrid HSE06 and the GGAs PBEsol and RPBE were each set to relax the defect in a cell of 64 sites with one k-point, and to move it there along the highest of those modes, up to three (only the highest of a degenerate set), allowing for a small change in their shape. All keep that one lattice. Each method's own would change its values. A stretch's anharmonic levels solve Schrödinger's equation on r²SCAN's curve along that mode alone. That leaves out its coupling to bends, rotation and the neighbours' own motion, which matters most for H between two atoms or in a strong hydrogen bond. There is no dispersion term, spin–orbit coupling, temperature or zero-point expansion of the lattice.", "lab_check": "For modes of H, r²SCAN passed a check against 43 measured lines, mostly stretches, in Si, Ge, III–V and II–VI compounds and oxides. Taking the anharmonic fundamental where one is given, it was 3.3% off on average and 12% at worst, and its changes between defects in one host were 15% off, with the right sign in all 61 that were over 3%. Ten of those stretches have only a harmonic value, which was 5% too high on average. With the same anharmonic shifts, HSE06 was about 4% off (mostly too high), PBEsol 6% (mostly too low) and RPBE 3%. Over both H and heavier atoms, 45 isotope shifts were 4.6% off. Most of the measured lines were read in abstracts, reviews and tables, and no mode in a gap of the host's bands was among them.", "known_error": "In four defects in silicon, a 2×2×2 k-mesh changed the local modes in this cell by at most 1.3%. But it changed the two of H beside Pt by 6% and 25%, and H beside Ag didn't converge on it, so a defect with a deep level and a soft bond can be much further off. Harder PAW files at 950 eV changed 115 defects' modes by 0.5% on average and 7% at most. Moving every atom changed three defects' by at most 0.2%. A mode near a band's edge can count as local in one cell and not in another, and one can be missed if it's weakly localised, above all in a gap, or if it lies mostly on a displaced neighbour. Under 1,000 cm⁻¹ HSE06's values, which come from its forces, are now and then rough. ", "definitions": "A local mode here lies outside the perfect crystal's phonon bands (over 1% above their top, or in a gap and 2.5% clear of them), and has at least 30% of its kinetic energy on the light atoms and their neighbours. The defect's other atoms may have modes of their own, which are given apart, and only where they were calculated and lie over 2% above the bands. The point group is that of the atoms within about 3 Å of the defect, to 0.05 Å. Modes that it makes degenerate are given as one, at their mean, since the cell's shape and its k-points can split them, and can lower the point group too. Wavenumbers are harmonic unless they're called anharmonic, and are for each element's commonest isotope. Whether a mode shows in infrared absorption or Raman scattering isn't calculated. A light atom's force constants and own wavenumbers are with every other atom held, along its three principal axes, and aren't lines of a spectrum. Its quartiles are those of the wavenumbers among which its kinetic energy along that axis is shared once all atoms move. Inside the host's bands these are rough, since they rest mostly on the perfect crystal's force constants, and are no sharp lines. A small v is a vacancy.", "notes": ["PBEsol has no value for a mode that may mix strongly with others in that method, or that it found unstable.", "RPBE has no value for a mode that may mix strongly with others in that method, or that it found unstable."], "structure_in_r²SCAN": {"shape": "One Ga lies 0.48 Å from a 4-fold site of Si, with 1 H at 1.71 Å and 3 Si at 2.35 to 2.36 Å. One H lies between the sites, with 1 Si at 1.50 Å and 1 Ga at 1.71 Å. Those two atoms are 1.71 Å apart.", "point_group": "Cs", "atoms_Å": {"H#1": "0.000 0.000 0.000", "Si#2": "0.961 -0.674 -0.939", "Ga#3": "-0.863 1.185 0.887", "Si#4": "2.165 0.924 -2.143"}, "largest_force_left_eV/Å": 0.01}, "electrons_in_r²SCAN": {"net_spin_μB": 0, "least_gap_within_one_spin_at_the_k_point_eV": 1.1, "energies_of_other_net_spins_above_it_unrelaxed_with_64_sites_and_one_k_point_eV": {"2 μB": 1.27}}, "top_of_the_host's_phonon_bands_in_r²SCAN": "519 cm⁻¹, from the force constants of a perfect cell of 216 sites.", "local_modes": [{"r²SCAN_wavenumber_cm⁻¹": 2268, "degeneracy": 1, "lies": "337% above the host's phonon bands", "motion": "It mainly stretches Si#2–H#1.", "shares_of_its_kinetic_energy": {"H#1": 0.98}, "moves_for_a_longest_of_1": {"H#1": "-0.60 0.54 0.59"}, "changes_of_bonds_with_those_moves": {"H#1–Si#2": 1.02, "H#1–Ga#3": -0.98}, "direction_of_H#1's_move": "3° from a ⟨111⟩ direction", "isotopes_in_r²SCAN": [{"change": "D in place of H at H#1", "wavenumber_cm⁻¹": 1619, "shift_cm⁻¹": -649.8, "ratio_of_H's_to_D's": 1.401}], "anharmonic_in_r²SCAN": {"fundamental_cm⁻¹": "not given, as the stretch pulls on the neighbours too hard for one coordinate to describe it, which makes its harmonic value rough too", "change_in_Si#2–H#1_in_Å_and_energy_in_eV": ["-0.312 1.346", "-0.156 0.270", "0.000 0.000", "0.156 0.209", "0.312 0.825", "0.469 1.995"]}, "by_method_with_64_sites_and_one_k_point_cm⁻¹": {"r²SCAN": 2223, "HSE06": 2217, "PBEsol": 1976, "RPBE": 2102}, "methods'_range_as_%_of_their_mean": 11.6}, {"r²SCAN_wavenumber_cm⁻¹": 528, "degeneracy": 1, "lies": "2% above the host's phonon bands", "shares_of_its_kinetic_energy": {"H#1": 0.25, "Si#2": 0.22, "Si#4": 0.15}, "moves_for_a_longest_of_1": {"H#1": "-0.39 -0.88 0.29", "Si#2": "0.12 0.07 -0.11", "Si#4": "-0.02 -0.14 0.02"}, "changes_of_bonds_with_those_moves": {"H#1–Si#2": 0.15, "H#1–Ga#3": 0.29}, "direction_of_H#1's_move": "26° from a ⟨111⟩ direction", "isotopes_in_r²SCAN": [{"change": "D in place of H at H#1", "no_value": "It then mixes with other modes, or no longer counts as local."}], "note": "In a cell of 64 sites with one k-point it changed its shape, or by over 6%, so its value is less sure, and the methods aren't compared on it."}], "light_atoms_in_r²SCAN": [{"atom": "H#1", "neighbours_Å": {"Si#2": 1.503, "Ga#3": 1.714}, "angle_between_them_°": 163, "principal_axes": [{"axis": "-0.60 0.54 0.59", "force_constant_eV/Å²": 18.7, "own_wavenumber_cm⁻¹": 2249, "quartiles_cm⁻¹": [2270, 2270, 2270]}, {"axis": "-0.44 -0.84 0.32", "force_constant_eV/Å²": 0.65, "own_wavenumber_cm⁻¹": 418, "quartiles_cm⁻¹": [240, 460, 520]}, {"axis": "0.67 -0.07 0.74", "force_constant_eV/Å²": 0.31, "own_wavenumber_cm⁻¹": 289, "quartiles_cm⁻¹": [220, 270, 320]}], "harmonic_zero_point_energy_saved_by_D_meV": 52}], "bonds_by_method_with_64_sites_and_one_k_point_Å": {"H#1–Si#2": {"r²SCAN": 1.508, "HSE06": 1.508, "PBEsol": 1.55, "RPBE": 1.523}}, "host_crystal": {"primitive_cell_Å": ["0.0000 2.7221 -2.7221", "-2.7221 -2.7221 0.0000", "0.0000 2.7221 2.7221"], "supercell_matrices": {"216 sites": [[-3, -6, -3], [-3, 0, 3], [-3, 0, -3]], "64 sites": [[-2, -4, -2], [-2, 0, 2], [-2, 0, -2]]}}, "run_times": ["r²SCAN relaxation, force constants and local modes, in VASP, in the main cell (217 atoms): 8,441 s on 32 vCPUs (Intel Xeon).", "r²SCAN relaxation and displacements, in VASP, in the small cell (65 atoms): 518 s on 16 vCPUs (AMD EPYC).", "HSE06 relaxation and displacements, in VASP, in the small cell (65 atoms): 449 s on 16 vCPUs (Intel Xeon).", "PBEsol relaxation and displacements, in VASP, in the small cell (65 atoms): 141 s on 16 vCPUs (AMD EPYC).", "RPBE relaxation and displacements, in VASP, in the small cell (65 atoms): 223 s on 16 vCPUs (AMD EPYC).", "r²SCAN single point at another spin, in VASP, in the small cell (65 atoms): 62 s on 16 vCPUs (AMD EPYC)."]}